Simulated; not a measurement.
{"material": "amorphous As₂₅Si₁₅Se₃₇.₈Te₂₂.₂", "family": "chalcogenide glasses", "design": {"Ge": 0, "As": 25, "Sb": 0, "Si": 15, "Ga": 0, "chalcogens": {"Se": 63, "Te": 37}}, "nominal_atomic_percent": {"As": 25, "Si": 15, "Se": 37.8, "Te": 22.2}, "method": "One small cell of this glass, which a learned potential quenched from the melt. r²SCAN-D3 in the DFT code relaxed the atoms without spin, in a cell whose volume the potential had set, and HSE06 was run on the result. A gap lies between a cell's highest filled and lowest empty levels at Γ. The gap without tail states leaves about four orbitals per hundred atoms out of each band. The formation energy is from the elements' crystals, with no correction. The quench is many orders of magnitude faster than any real melt's, and the glass has no hydrogen or pores, so a deposited film may be denser or lighter. This composition may crystallise or unmix when it is really melted. In tests r²SCAN-D3 lowered the potential's resting cells by 20 to 75 meV/atom, so the potential's structures are approximate.", "check_against_measurements": "None of these values has been checked against measurements.", "atoms_in_the_cell": {"As": 20, "Se": 30, "Si": 12, "Te": 17}, "shows_crystalline_order": false, "formation_energy_ev_per_atom": -0.094, "r2scan_gap_ev": 0.575, "r2scan_gap_without_tail_states_ev": 1.445, "hse06_gap_ev": 0.986, "hse06_gap_without_tail_states_ev": 1.884, "relaxation": {"converged": true, "steps": 23, "energy_change_ev": -1.612, "largest_force_left_ev_per_angstrom": 0.062}, "structure_from_the_learned_potential": {"cubic_cell_side_angstrom": 13.729, "positions_angstrom": {"As": [[10.86, 0.768, 10.771], [12.418, 5.841, 10.181], [3.802, 4.594, 9.436], [0.112, 5.597, 12.197], [12.693, 6.494, 3.552], [4.187, 11.474, 1.499], [6.168, 5.081, 10.126], [5.863, 5.233, 4.153], [10.405, 0.99, 8.264], [4.106, 7.246, 6.192], [5.877, 8.757, 13.519], [12.977, 1.849, 5.762], [3.102, 3.737, 11.714], [6.725, 6.951, 8.566], [12.635, 9.776, 2.521], [5.078, 2.253, 11.907], [10.874, 8.123, 3.158], [9.919, 4.027, 11.574], [0.49, 13.406, 13.642], [7.913, 1.614, 5.108]], "Se": [[3.899, 0.003, 6.367], [10.822, 3.337, 7.945], [3.164, 6.889, 9.781], [6.365, 8.757, 10.127], [8.929, 11.158, 2.995], [3.315, 10.469, 8.4], [13.238, 3.279, 12.545], [7.541, 13.147, 6.146], [12.66, 0.354, 7.63], [8.913, 1.866, 11.691], [6.853, 11.016, 13.356], [0.319, 4.591, 8.874], [3.256, 11.288, 12.036], [4.044, 0.887, 13.612], [0.589, 8.034, 2.624], [6.01, 12.354, 9.541], [4.212, 2.285, 3.297], [7.448, 8.17, 1.566], [10.374, 9.78, 13.572], [7.214, 3.427, 8.731], [13.179, 11.63, 12.413], [9.81, 12.337, 11.024], [7.025, 0.376, 1.535], [3.859, 9.132, 1.052], [13.322, 7.993, 9.534], [10.808, 13.61, 0.798], [4.504, 7.218, 3.817], [4.68, 4.899, 6.246], [12.148, 6.748, 13.485], [9.897, 0.969, 3.875]], "Si": [[9.248, 4.303, 9.273], [9.062, 13.311, 2.271], [5.602, 10.298, 8.602], [6.115, 1.01, 3.542], [5.569, 13.004, 4.996], [10.953, 11.921, 12.961], [2.814, 1.322, 4.855], [12.112, 5.33, 1.538], [1.213, 6.673, 8.626], [8.436, 10.146, 1.002], [3.776, 12.088, 9.953], [2.533, 13.436, 12.373]], "Te": [[9.323, 6.787, 8.827], [0.665, 0.266, 4.055], [12.751, 10.723, 4.975], [8.032, 6.489, 5.051], [1.568, 11.863, 1.806], [8.127, 5.622, 12.56], [13.612, 3.307, 1.328], [1.464, 7.22, 6.197], [1.582, 3.012, 6.264], [2.434, 0.504, 9.97], [4.996, 10.78, 4.019], [6.726, 9.703, 6.471], [6.237, 3.765, 0.102], [9.704, 4.54, 1.78], [10.886, 8.853, 5.67], [4.126, 5.516, 13.34], [9.926, 4.557, 4.545]]}}, "structure_relaxed_by_dft": {"cubic_cell_side_angstrom": 13.729, "positions_angstrom": {"As": [[10.883, 0.517, 10.651], [12.291, 5.594, 10.323], [3.77, 4.912, 9.339], [13.547, 5.407, 12.471], [12.598, 6.793, 3.699], [4.475, 11.249, 1.587], [6.064, 5.423, 10.084], [5.461, 5.234, 3.947], [10.658, 0.569, 8.138], [3.862, 6.933, 6.268], [6.242, 8.64, 13.395], [13.05, 1.783, 5.708], [3.037, 3.753, 11.418], [6.667, 7.161, 8.374], [12.561, 10.209, 3.039], [4.839, 2.035, 11.453], [10.846, 8.502, 3.856], [9.912, 3.569, 11.167], [0.74, 13.293, 0.051], [7.798, 1.706, 4.911]], "Se": [[3.969, 0.143, 6.241], [10.332, 2.948, 7.617], [2.872, 7.025, 10.008], [6.538, 8.85, 10.098], [8.942, 11.284, 2.925], [3.694, 10.607, 8.199], [13.088, 3.128, 13.075], [7.563, 13.186, 5.985], [13.051, 0.621, 7.853], [8.765, 1.47, 11.227], [7.093, 10.915, 13.223], [0.201, 4.544, 8.873], [3.319, 11.194, 11.827], [4.07, 0.945, 13.47], [0.364, 8.368, 2.593], [6.24, 12.508, 9.679], [4.123, 2.072, 3.015], [7.904, 8.067, 1.38], [10.731, 9.838, 0.016], [6.781, 3.517, 8.774], [13.314, 11.871, 12.247], [10.067, 11.998, 10.937], [7.07, 0.366, 1.349], [4.177, 8.978, 0.858], [13.044, 7.851, 9.817], [10.802, 0.02, 0.592], [3.908, 7.09, 3.849], [4.449, 4.533, 6.048], [11.609, 6.45, 13.489], [9.845, 1.098, 3.779]], "Si": [[8.96, 4.073, 9.067], [9.125, 13.419, 2.158], [6.003, 10.476, 8.559], [6.083, 0.869, 3.379], [5.585, 12.898, 4.883], [11.137, 11.922, 12.956], [2.733, 1.289, 4.719], [11.78, 5.507, 1.865], [0.98, 6.707, 8.75], [8.666, 10.138, 0.95], [4.029, 12.103, 9.851], [2.639, 13.299, 12.37]], "Te": [[9.244, 6.552, 8.622], [0.53, 0.13, 4.028], [12.973, 11.097, 5.484], [7.268, 6.92, 4.884], [1.887, 11.711, 1.893], [8.645, 5.098, 12.868], [13.631, 3.752, 1.754], [1.264, 7.335, 6.351], [1.546, 3.222, 5.852], [2.673, 0.583, 9.992], [5.082, 10.554, 4.107], [7.338, 10.086, 6.579], [6.308, 3.64, 13.586], [9.481, 4.682, 2.408], [11.444, 8.881, 6.386], [4.096, 5.254, 13.306], [9.569, 5.466, 5.151]]}}, "run_times": ["a learned potential's quench at 0.5 K/ps in LAMMPS, 4 melts to a run, 4 runs (400 to 401 atoms): 4,640 to 5,053 s each on 4 vCPUs (Intel Xeon).", "a learned potential's quench of 6 small cells in LAMMPS (80 atoms): 187 s on 4 vCPUs (Intel Xeon).", "r²SCAN-D3 relaxation, 6 runs (79 to 81 atoms): 96 to 230 s each on 16 vCPUs (AMD EPYC).", "r²SCAN-D3 single point, 6 runs (79 to 81 atoms): 10 to 23 s each on 16 vCPUs (AMD EPYC, Intel Xeon).", "HSE06 single point, 6 runs (79 to 81 atoms): 26 to 70 s each on 16 vCPUs (AMD EPYC, Intel Xeon)."]}